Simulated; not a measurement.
{"material": "amorphous Si₃₆Ta₂₉Al₂₇Ti₈ oxide", "family": "silicate, aluminate and oxynitride glasses", "design": {"Al": 27, "Mg": 0, "Sr": 0, "La": 0, "Y": 0, "Sc": 0, "Ta": 29, "Ti": 8, "nitrogen": 0}, "nominal_atomic_percent": {"Si": 11.96, "Ta": 9.63, "Al": 8.97, "Ti": 2.66, "O": 66.78}, "method": "One small cell of this glass, which a learned potential quenched from the melt. r²SCAN in the DFT code relaxed the atoms without spin, in a cell whose volume the potential had set, and HSE06 was run on the result. A gap lies between a cell's highest filled and lowest empty levels at Γ, so tail and defect states count. The formation energy is from the elements' crystals and O₂ and N₂ molecules, with no correction. The quench is many orders of magnitude faster than any real melt's, and the glass has no hydrogen or pores, so a deposited film may be denser or lighter. This composition may crystallise or unmix when it is really melted.", "check_against_measurements": "None of these values has been checked against measurements.", "atoms_in_the_cell": {"Al": 6, "O": 53, "Si": 10, "Ta": 8, "Ti": 2}, "shows_crystalline_order": false, "formation_energy_ev_per_atom": -2.976, "r2scan_gap_ev": 2.838, "hse06_gap_ev": 4.095, "relaxation": {"converged": true, "steps": 6, "energy_change_ev": -0.172, "largest_force_left_ev_per_angstrom": 0.058}, "structure_from_the_learned_potential": {"cubic_cell_side_angstrom": 10.59, "positions_angstrom": {"Al": [[4.725, 6.621, 1.618], [8.976, 7.569, 4.386], [1.229, 10.109, 0.36], [6.593, 4.605, 6.367], [1.977, 2.339, 1.046], [9.311, 0.848, 4.517]], "O": [[4.799, 8.336, 1.246], [1.422, 9.816, 2.129], [1.945, 8.637, 4.562], [1.187, 1.121, 7.576], [1.358, 6.326, 10.309], [2.426, 6.145, 5.753], [0.651, 2.363, 2.173], [1.303, 4.037, 7.252], [10.047, 10.145, 0.238], [7.761, 1.261, 8.273], [8.683, 4.285, 2.535], [2.983, 3.519, 5.396], [6.705, 4.206, 4.663], [6.63, 9.581, 7.472], [3.305, 5.729, 1.269], [3.49, 2.374, 1.806], [0.798, 5.043, 1.995], [1.679, 1.18, 10.337], [0.614, 6.924, 7.92], [1.989, 8.913, 9.838], [4.987, 4.058, 6.908], [4.391, 7.875, 5.276], [6.218, 5.799, 0.999], [5.761, 1.37, 6.625], [8.164, 0.513, 5.762], [3.409, 5.858, 8.441], [3.349, 3.028, 8.476], [2.536, 8.528, 7.046], [5.997, 3.182, 2.174], [7.742, 6.576, 3.542], [9.916, 6.934, 5.683], [6.414, 6.392, 6.315], [5.301, 6.175, 3.27], [10.069, 8.485, 3.398], [5.272, 0.488, 1.844], [7.151, 9.624, 0.949], [8.767, 0.513, 2.856], [4.816, 1.851, 4.038], [10.578, 9.268, 6.928], [8.752, 7.703, 7.966], [5.335, 4.453, 9.498], [7.756, 3.884, 7.447], [10.162, 2.98, 9.038], [9.678, 2.532, 4.424], [6.507, 6.795, 9.067], [6.03, 9.041, 3.353], [1.845, 3.773, 10.554], [0.402, 0.024, 4.638], [7.845, 4.539, 10.022], [7.631, 8.344, 5.341], [8.147, 1.892, 0.179], [0.716, 4.57, 4.638], [3.074, 0.669, 5.919]], "Si": [[2.819, 7.713, 5.631], [1.851, 5.228, 0.801], [0.811, 9.368, 3.549], [6.517, 5.464, 10.0], [10.085, 7.718, 7.058], [7.126, 0.495, 6.976], [4.899, 1.975, 2.401], [5.747, 9.519, 1.815], [1.823, 4.608, 5.796], [4.221, 4.411, 8.329]], "Ta": [[1.436, 2.665, 8.64], [8.566, 0.3, 1.042], [10.421, 3.72, 3.175], [2.126, 7.301, 8.885], [4.231, 2.101, 5.759], [8.314, 2.953, 9.012], [6.886, 4.741, 2.904], [6.105, 7.526, 4.5]], "Ti": [[1.425, 10.276, 6.4], [7.034, 7.785, 7.537]]}}, "structure_relaxed_by_dft": {"cubic_cell_side_angstrom": 10.59, "positions_angstrom": {"Al": [[4.74, 6.627, 1.634], [8.997, 7.572, 4.393], [1.213, 10.1, 0.35], [6.621, 4.62, 6.373], [1.946, 2.341, 1.05], [9.295, 0.867, 4.499]], "O": [[4.759, 8.345, 1.253], [1.444, 9.829, 2.125], [1.931, 8.668, 4.606], [1.201, 1.117, 7.573], [1.42, 6.334, 10.298], [2.393, 6.147, 5.765], [0.592, 2.375, 2.149], [1.241, 4.04, 7.247], [10.032, 10.129, 0.255], [7.768, 1.27, 8.251], [8.664, 4.317, 2.512], [2.942, 3.502, 5.421], [6.748, 4.202, 4.665], [6.629, 9.571, 7.49], [3.351, 5.704, 1.249], [3.456, 2.373, 1.833], [0.839, 5.033, 1.987], [1.664, 1.182, 10.338], [0.587, 6.928, 7.956], [1.974, 8.922, 9.816], [5.005, 4.066, 6.894], [4.384, 7.851, 5.25], [6.226, 5.805, 1.003], [5.758, 1.339, 6.61], [8.165, 0.483, 5.754], [3.431, 5.875, 8.413], [3.332, 3.048, 8.4], [2.562, 8.508, 7.053], [5.966, 3.18, 2.22], [7.74, 6.565, 3.616], [9.947, 6.944, 5.69], [6.451, 6.403, 6.332], [5.341, 6.179, 3.279], [10.085, 8.486, 3.398], [5.251, 0.488, 1.879], [7.108, 9.623, 0.914], [8.777, 0.487, 2.837], [4.783, 1.863, 4.07], [0.042, 9.265, 6.91], [8.748, 7.736, 7.951], [5.322, 4.449, 9.498], [7.758, 3.88, 7.469], [10.162, 2.968, 9.018], [9.665, 2.544, 4.394], [6.5, 6.783, 9.085], [6.08, 9.015, 3.319], [1.867, 3.767, 10.536], [0.413, 0.045, 4.632], [7.833, 4.518, 10.033], [7.663, 8.35, 5.349], [8.16, 1.875, 0.178], [0.697, 4.586, 4.623], [3.089, 0.649, 5.932]], "Si": [[2.824, 7.707, 5.629], [1.886, 5.223, 0.794], [0.822, 9.376, 3.542], [6.513, 5.447, 10.017], [10.091, 7.731, 7.059], [7.12, 0.483, 6.973], [4.862, 1.976, 2.432], [5.728, 9.516, 1.804], [1.796, 4.604, 5.787], [4.233, 4.43, 8.308]], "Ta": [[1.428, 2.662, 8.624], [8.541, 0.271, 1.031], [10.406, 3.738, 3.159], [2.121, 7.315, 8.877], [4.214, 2.102, 5.799], [8.312, 2.94, 9.021], [6.883, 4.741, 2.91], [6.144, 7.554, 4.511]], "Ti": [[1.446, 10.284, 6.371], [7.029, 7.777, 7.577]]}}, "run_times": ["a learned potential's quench at 7 K/ps in LAMMPS, 4 melts to a run, 4 runs (397 to 400 atoms): 3,575 to 4,435 s each on 4 vCPUs (AMD EPYC).", "a learned potential's quench of 6 small cells in LAMMPS (78 atoms): 189 s on 4 vCPUs (AMD EPYC).", "r²SCAN relaxation, 6 runs (78 to 81 atoms): 28 to 160 s each on 16 vCPUs (AMD EPYC, Intel Xeon).", "r²SCAN single point, 6 runs (78 to 81 atoms): 9 to 13 s each on 16 vCPUs (AMD EPYC, Intel Xeon).", "HSE06 single point, 6 runs (78 to 81 atoms): 19 to 38 s each on 16 vCPUs (AMD EPYC, Intel Xeon)."]}